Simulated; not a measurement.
{"material": "P4/mmm FeNi(001) on I4₁/a CaWO₄(001)", "family": "metals on semiconductors and insulators", "design": {"substrate": "CaWO4", "film": "FeNi", "fit": 1}, "method": "One abrupt interface between two stoichiometric slabs in vacuum, at 0 K, with the film strained to the substrate. Indices are on the axes of each space group's standard setting. Each crystal was relaxed beforehand in r²SCAN+rVV10 in VASP. The learned potential PET-MAD ranked its faces and endings, and with D3 chose the arrangement, and but for magnetic metals and some other magnets set the film's thinning and inner displacements and each slab's far face, which DFT holds as they are. r²SCAN+rVV10 in our DFT code (PAW, 480 eV, dipole correction) relaxed up to 6 Å on each side of the interface, and the same atoms of each slab alone, for up to three pairs of endings. The values are those of the pair with the highest work of separation less the cost of its two cuts, which is the potential's less what the bare slabs gain in DFT. Band edges are those of the unstrained bulk crystals in HSE06, plus any spin–orbit shift from r²SCAN in VASP, lined up by the atoms' potentials in each slab's middle, and followed to the interface along any field there.", "check_against_measurements": {"summary": "The barriers were compared with published measurements on 249 pairs, whatever face was measured and with a pair's two barriers related by its measured gap, and were 0.45 eV off for electrons and 0.53 for holes (root mean square), with the largest misses on wide gaps. Their differences between two substrates under one metal beat predicting none, though for electrons only narrowly without the gaps of over 5 eV, but those between two metals on one substrate didn't: they were 0.44 eV off against 0.38, though 70% of those measured at 0.2 eV or more had the right sign. The works were compared with those of 62 pairs, mostly from liquid drops on ceramics or glass and then raised by 28% (the median by which the solid metals' calculated surface energies exceed their liquids' measured surface tensions), and were 0.76 J/m² too high on average, most of all on nitrides, SiC and diamond, and their differences were worse than predicting none (1.04 against 0.54 J/m²). The dipole is unchecked. Where two metals' barriers were calculated to differ by 0.65 eV or more, the measured difference was typically a third of that, so a ranking of metals is the calculation's, and may not hold in real contacts. The 25 electron barriers that were calculated at 0.6 eV or less, with 1.5 eV or more for holes, were 0.5 eV too low on average. About a fifth of the library was added after this comparison: most of its magnets, ordered alloys and semimetals, every crystal of over 24 atoms, and those with Pr, Nd or a noble gas. Eleven electron barriers with those metals, seven of them Cr's, were then 0.77 eV off, or 0.43 without Cr on BN, which was 2.2 eV too low. Three more were stopped unfinished.", "properties": {"electron barrier": {"bar": "missed, with an error in a change of substrate of 0.63 eV, against a bar of 0.40 and 1.31 for predicting no change", "least_change_taken_as_resolved": "0.65 eV"}, "hole barrier": {"bar": "missed, with an error in a change of substrate of 0.80 eV, against a bar of 0.40 and 1.71 for predicting no change", "least_change_taken_as_resolved": "0.8 eV"}}, "failed": {"a barrier's change between two metals on one substrate": "an error of 0.44 eV, against a bar of 0.40 and 0.38 for predicting no change", "work of separation": "an error in a change of 1.04 J/m², against a bar of 0.45 and 0.54 for predicting no change"}}, "known_limit": "Against measurements of liquid metals on crystals with a gap, this method's works of separation did worse than predicting no change. They are those of ideal, clean faces, and can be many times the measured ones, above all on diamond, SiC and nitrides. Our DFT code often warns that a k-mesh, which is shifted off Γ, lacks the crystal's symmetry. For 107 bulk crystals with that warning, the HSE06 gaps were within 0.1 eV of VASP's. Its effect on the slabs is untested.", "warnings": ["r²SCAN often makes a magnetic metal's moments too large, as it may FeNi's.", "Nothing tests how far the two crystals would react in time, or whether this interface could be grown. Other faces, endings or oxygen contents can give very different values."], "substrate": {"formula": "CaWO4", "space_group": "I4_1/a", "lattice_lengths_A": [5.222, 5.222, 11.258], "face": "(001)", "cells_in_the_ending": 1, "outer_planes_before_relaxing": "O₂, CaW at 1.0 Å, O₂ at 2.0 Å, O₂ at 2.8 Å", "on_the_relaxed_bare_face": "each element's outermost atom lies at a depth of 0.0 Å for O, 1.0 Å for W and 1.0 Å for Ca", "hse06_gap_eV": 5.58, "r2scan_rvv10_gap_without_spin_orbit_coupling_eV": 4.54, "spin_orbit_coupling_included": true, "bare_ionisation_energy_eV": 8.59, "bare_electron_affinity_eV": 3.01}, "film": {"formula": "FeNi", "space_group": "P4/mmm", "lattice_lengths_A": [2.498, 2.498, 3.536], "face": "(001)", "cells_in_the_ending": 1, "outer_planes_before_relaxing": "Fe, Ni at 1.8 Å", "on_the_relaxed_bare_face": "each element's outermost atom lies at a depth of 0.0 Å for Fe and 1.7 Å for Ni", "note": "The lattice lengths are the unstrained crystal's, and the bare levels the strained film's.", "bare_work_function_eV": 4.67}, "fit": "4 cells of FeNi(001) on 1 of CaWO₄(001), with [010] along [100], in 27.3 Å² and 74 atoms; the film is strained by +4.5% and +4.5% in the plane and −5.0% along its normal", "values": {"electron_barrier_eV": 1.06, "hole_barrier_eV": 4.52, "work_of_separation_J_per_m2": 1.33, "shortest_distance_across_A": 2.01, "interface_dipole_eV": 0.6}, "standard_errors": {}, "definitions": {"electron_barrier_eV": "The substrate's conduction edge less the Fermi level.", "hole_barrier_eV": "The Fermi level less the substrate's valence edge.", "work_of_separation_J_per_m2": "The energy to part the interface into two relaxed slabs, with the film still strained.", "shortest_distance_across_A": "The shortest distance between an atom of the substrate and one of the film.", "interface_dipole_eV": "How far joining raises the film's levels against the substrate's, from where a common vacuum level puts them."}, "search": ["the learned potential PET-MAD, with D3's dispersion, relaxed 32 placings of 2 pairs of endings, and has a work of separation of 2.42 J/m² for this one", "CaWO₄ ends, before relaxing and in one cell of its face, in O₂, CaW at 1.0 Å, O₂ at 2.0 Å, O₂ at 2.8 Å", "FeNi ends, before relaxing and in one cell of its face, in Fe, Ni at 1.8 Å", "the potential has no spin, and was given Cr in place of Fe", "in the search, magnetic FeNi kept its bulk's structure throughout"], "other_endings": ["in the same DFT with FeNi ending in Ni, Fe at 1.8 Å, which ranks 0.12 J/m² behind: electron barrier 1.37 eV, hole barrier 4.21 eV, dipole +0.10 eV and work of separation 1.12 J/m², with a bare work function of 4.48 eV for FeNi and Ni–O nearest across (its joined cell's furthest atom, of O, moved 0.31 Å)"], "bonding": "shortest distance across 2.01 Å (Fe–O, the film's atom first); contacts within 1.17 times their covalent radii and 0.7 Å of both atoms' shortest: Fe–O 14.7 per nm² at 2.01–2.21 Å, Fe–W 7.3 per nm² at 2.71 Å", "magnetism": ["bulk FeNi is ferromagnetic, with 2.9 µB on Fe and 0.7 µB on Ni and 3.5 µB for each formula unit, which came lowest from 10 collinear starts in VASP's r²SCAN before it was relaxed, by 135 meV for each magnetic atom; longer and non-collinear orders weren't tried, and the real crystal's may differ", "in our DFT code's spheres, which differ from VASP's, its magnetic atoms nearest the interface have 2.8 to 3.0 µB on Fe, against 3.1 µB on Fe at the bare face; inside the slab they have 3.0 µB on Fe and 0.8 µB on Ni", "with spins started as in the bulk, the joined cell has 59.0 µB, and its parts 59.9"], "moments_of_the_structures_atoms_bohr_magnetons": [-0.0, -0.0, 0.0, 0.0, 0.0, 0.0, -0.0, -0.0, -0.0, -0.0, 0.0, 0.0, 0.0, 0.0, -0.0, -0.0, -0.0, -0.0, 0.0, 0.0, -0.0, -0.0, -0.0, -0.0, -0.0, -0.0, -0.0, -0.0, 0.0, 0.0, -0.0, -0.0, -0.0, -0.0, 0.0, 0.0, -0.02, -0.02, -0.01, -0.1, 0.04, 0.04, 0.85, 3.06, 0.84, 3.02, 0.85, 3.01, 0.88, 3.01, 0.85, 3.06, 0.84, 3.02, 0.85, 3.01, 0.89, 3.01, 0.85, 3.06, 0.84, 3.02, 0.85, 3.02, 0.88, 2.83, 0.85, 3.06, 0.84, 3.02, 0.85, 3.02, 0.89, 2.82], "structure": {"cell_A": [[5.222, 0.0, 0.0], [0.0, 5.222, 0.0], [0.0, 0.0, 46.08]], "symbols": "O O Ca W O O O O Ca W O O O O Ca W O O O O Ca W O O O O Ca W O O O O Ca W O O O O Ca W O O Ni Fe Ni Fe Ni Fe Ni Fe Ni Fe Ni Fe Ni Fe Ni Fe Ni Fe Ni Fe Ni Fe Ni Fe Ni Fe Ni Fe Ni Fe Ni Fe", "substrate_atoms": 42, "positions_from_the_learned_potential_A": [[0.89, 4.07, 6.92], [4.33, 1.17, 6.92], [2.61, 2.61, 7.93], [5.22, 0.0, 7.91], [3.93, 4.31, 8.81], [1.29, 0.91, 8.81], [1.25, 3.47, 9.72], [3.97, 1.75, 9.72], [2.61, 0.0, 10.66], [5.22, 2.61, 10.67], [4.4, 3.86, 11.65], [0.82, 1.36, 11.65], [3.43, 1.35, 12.54], [1.79, 3.87, 12.54], [0.0, 0.0, 13.51], [2.61, 2.61, 13.51], [1.35, 1.79, 14.49], [3.87, 3.43, 14.49], [3.87, 0.82, 15.35], [1.35, 4.4, 15.35], [0.0, 2.61, 16.33], [2.61, 0.0, 16.33], [1.79, 1.26, 17.31], [3.43, 3.96, 17.31], [0.82, 3.96, 18.16], [4.4, 1.26, 18.16], [2.61, 2.61, 19.14], [0.0, 0.0, 19.14], [3.96, 4.4, 20.12], [1.26, 0.82, 20.12], [1.3, 3.45, 21.01], [3.92, 1.78, 21.01], [2.61, 0.0, 22.01], [5.22, 2.62, 21.9], [4.41, 3.87, 22.88], [0.81, 1.38, 22.88], [3.41, 1.36, 24.13], [1.82, 3.89, 24.11], [0.0, 0.01, 24.56], [2.61, 2.63, 25.15], [1.3, 1.4, 25.91], [3.9, 3.88, 25.92], [5.22, 1.34, 39.16], [1.3, 0.03, 37.48], [5.22, 1.34, 35.8], [1.3, 0.03, 34.12], [5.22, 1.34, 32.44], [1.3, 0.03, 30.76], [5.22, 1.34, 29.08], [1.3, 0.03, 27.4], [2.6, 1.34, 39.16], [3.91, 0.03, 37.48], [2.6, 1.34, 35.8], [3.91, 0.03, 34.12], [2.6, 1.34, 32.44], [3.91, 0.03, 30.76], [2.6, 1.34, 29.08], [3.91, 0.03, 27.4], [5.22, 3.95, 39.16], [1.3, 2.64, 37.48], [5.22, 3.95, 35.8], [1.3, 2.64, 34.12], [5.22, 3.95, 32.44], [1.3, 2.64, 30.76], [5.22, 3.95, 29.08], [1.3, 2.64, 27.4], [2.6, 3.95, 39.16], [3.91, 2.64, 37.48], [2.6, 3.95, 35.8], [3.91, 2.64, 34.12], [2.6, 3.95, 32.44], [3.91, 2.64, 30.76], [2.6, 3.95, 29.08], [3.91, 2.64, 27.4]], "relaxed_positions_A": [[0.89, 4.07, 6.92], [4.33, 1.17, 6.92], [2.61, 2.61, 7.93], [5.22, 0.0, 7.91], [3.93, 4.31, 8.81], [1.29, 0.91, 8.81], [1.25, 3.47, 9.72], [3.97, 1.75, 9.72], [2.61, 0.0, 10.66], [5.22, 2.61, 10.67], [4.4, 3.86, 11.65], [0.82, 1.36, 11.65], [3.43, 1.35, 12.54], [1.79, 3.87, 12.54], [0.0, 0.0, 13.51], [2.61, 2.61, 13.51], [1.35, 1.79, 14.49], [3.87, 3.43, 14.49], [3.87, 0.82, 15.35], [1.35, 4.4, 15.35], [0.0, 2.61, 16.33], [2.61, 0.0, 16.33], [1.79, 1.26, 17.31], [3.43, 3.96, 17.31], [0.82, 3.96, 18.16], [4.4, 1.26, 18.16], [2.61, 2.61, 19.14], [0.0, 0.0, 19.14], [3.96, 4.4, 20.12], [1.26, 0.82, 20.12], [1.29, 3.45, 20.97], [3.93, 1.77, 20.97], [2.61, 0.0, 22.03], [5.22, 2.61, 21.88], [4.42, 3.86, 22.86], [0.8, 1.36, 22.86], [3.39, 1.33, 24.05], [1.83, 3.89, 24.04], [0.0, 0.0, 24.59], [2.61, 2.61, 25.05], [1.21, 1.57, 25.78], [4.0, 3.66, 25.78], [5.21, 1.32, 39.17], [1.3, 0.01, 37.49], [5.21, 1.32, 35.81], [1.3, 0.01, 34.13], [5.21, 1.32, 32.45], [1.3, 0.01, 30.77], [5.21, 1.31, 29.05], [1.33, 0.08, 27.4], [2.6, 1.32, 39.17], [3.91, 0.01, 37.49], [2.6, 1.32, 35.81], [3.91, 0.01, 34.13], [2.6, 1.32, 32.45], [3.91, 0.01, 30.77], [2.61, 1.3, 29.08], [3.87, -0.06, 27.4], [5.21, 3.93, 39.17], [1.3, 2.62, 37.49], [5.21, 3.93, 35.81], [1.3, 2.62, 34.13], [5.21, 3.93, 32.45], [1.3, 2.61, 30.76], [5.22, 3.94, 29.05], [1.33, 2.71, 27.44], [2.6, 3.93, 39.17], [3.91, 2.62, 37.49], [2.6, 3.93, 35.81], [3.91, 2.62, 34.13], [2.6, 3.93, 32.45], [3.91, 2.63, 30.76], [2.59, 3.94, 29.08], [3.87, 2.54, 27.44]], "largest_force_eV_per_A": 0.056}, "run_times": ["structure search with the learned potential PET-MAD and D3 (74 atoms): 214 s on 16 vCPUs (AMD EPYC).", "r²SCAN+rVV10 potentials and edges of a bulk crystal in our DFT code (12 atoms): 8 s on 16 vCPUs (Intel Xeon).", "HSE06 band edges of a bulk crystal in our DFT code (12 atoms): 14 s on 16 vCPUs (AMD EPYC).", "r²SCAN+rVV10 relaxation of a slab in our DFT code, 5 runs (32 to 74 atoms): 43 to 1,841 s each on 16 vCPUs (AMD EPYC, Intel Xeon).", "r²SCAN+rVV10 single point of a slab in our DFT code, 5 runs (32 to 74 atoms): 47 to 362 s each on 16 vCPUs (AMD EPYC, Intel Xeon)."]}